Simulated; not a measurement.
{"property": "segregation of a dopant, solute or vacancy to a planar fault", "host": "Si", "host_structure": "diamond-cubic", "fault": "extrinsic stacking fault on (1 1 1)", "guest": "interstitial Ar, neutral", "series": ["Interstitials at the extrinsic stacking fault on (1 1 1) in diamond-cubic Si"], "definition": "A segregation energy is that of the cell with the guest at a site, less that with it at the reference, 15.3 Å from the fault's middle. A negative one means that the fault binds the guest. The record is for this charge alone, which needn't be the stable one.", "method": "r²SCAN in VASP 6.6.1, with plane waves and PAW, in a fixed periodic cell of 240 sites, in which the faults lie 31 Å apart and the guest 13.3 Å from its images. The learned potential PET-MAD, which knows no charge, relaxed 17 starts, in the empty spheres and bonds near the fault and far from it. r²SCAN relaxed every atom from 10 starts, among them the potential's lowest forms, shaken and without symmetry. It took the PAW files Si and Ar, and our own optimiser moved the atoms. Any Bader charges are critic2's, on VASP's grid, and any moments are within the PAW spheres. The plane waves had a cutoff of 350 eV, with Gaussian smearing of 0.01 eV, and energies are taken to zero width. The k-mesh was 2×2×1, shifted off Γ. Each final structure was run with and without spin, unless it had closed shells and a gap of over 0.4 eV, and the lower state kept. HSE06 and PBEsol repeated the main sites as single points on r²SCAN's structures, at 350 and 350 eV. The structures were scaled by 0.999 for PBEsol, which brings the pure host to that functional's own volume. HSE06 began from r²SCAN's spin, at the one k-point (¼, ¼, ¼) and with a coarser grid for the orbitals, and its energies add r²SCAN's change from those to its own mesh and grid. There is no spin–orbit coupling, and no vibration or temperature. Neighbours are listed out to 2.87 Å, or to 1.22 times the nearest one's distance if that is more. The clean fault's and the perfect crystal's values are from smaller cells, with their own meshes and cutoffs.", "known_errors": "No segregation energy has been checked against a measurement. Wider or longer cells moved ten guests' energies by 0.003 eV (3%) on average, and at most by 0.019. A search with about three times the starts, and harder shakes, changed one of 32 cases drawn at random by over 0.01 eV: an interstitial H, by 0.08. None of those guests had a lone pair. Any checks and tests that are quoted were made in another program, our DFT code, on like cells. On 33 cases in semiconductors, the two programs' segregation energies differed on average by 0.005 eV (2%) in r²SCAN and 0.004 (2%) in HSE06, and at most by 0.04 of 1.5 eV.", "segregation_energy_on_the_lowest_site_found_in_or_beside_the_fault_eV": {"r2SCAN": -1.728, "HSE06": -1.686, "PBEsol": -1.582}, "agreement": "The methods agree on the sign. They span 0.146, or 9% of their mean size.", "sites": [{"height_ang": -0.39, "segregation_energy_eV": {"r2SCAN": 0.032}, "r2SCAN": {"neighbours_ang": "4 Si at 2.545, 6 Si at 2.820", "bader_charge_e": -0.2, "gap_on_a_mesh_that_misses_the_band_edges_eV": 0.94}}, {"height_ang": 1.34, "segregation_energy_eV": {"r2SCAN": -0.072, "HSE06": 0.072, "PBEsol": -0.259}, "r2SCAN": {"neighbours_ang": "1 Si at 2.320, 1 Si at 2.734", "gap_on_a_mesh_that_misses_the_band_edges_eV": 0.57}}, {"height_ang": 3.15, "segregation_energy_eV": {"r2SCAN": -1.728, "HSE06": -1.686, "PBEsol": -1.582}, "r2SCAN": {"neighbours_ang": "6 Si at 2.663, 6 Si at 3.008", "bader_charge_e": -0.2, "gap_on_a_mesh_that_misses_the_band_edges_eV": 0.96}}, {"height_ang": 12.97, "segregation_energy_eV": {"r2SCAN": 0.001}, "r2SCAN": {"neighbours_ang": "4 Si at 2.544, 3 Si at 2.817, 3 Si at 2.823", "bader_charge_e": -0.2, "gap_on_a_mesh_that_misses_the_band_edges_eV": 0.95}}, {"height_ang": -14.58, "segregation_energy_eV": {"r2SCAN": 0.228}, "r2SCAN": {"neighbours_ang": "1 Si at 2.363, 1 Si at 2.674", "bader_charge_e": -0.1, "gap_on_a_mesh_that_misses_the_band_edges_eV": 0.26}}, {"height_ang": -15.34, "role": "the reference", "stands_at_eV": 0.0, "r2SCAN": {"neighbours_ang": "4 Si at 2.544, 3 Si at 2.817, 3 Si at 2.823", "bader_charge_e": -0.2, "gap_on_a_mesh_that_misses_the_band_edges_eV": 0.95}}], "relaxation_volume_at_the_reference_from_the_cell's_pressure_r2SCAN_ang3": 25.0, "clean_fault_r2SCAN": {"energy_mJ_per_m2": 42.3, "expansion_along_the_normal_ang": 0.036, "volume_for_each_site_ang3": 20.15}, "perfect_crystal_r2SCAN": {"space_group": "Fd-3m (227)", "unstrained_cell_to_which_the_indices_refer": {"a_ang": 5.44, "b_ang": 5.44, "c_ang": 5.44, "alpha": 90.0, "beta": 90.0, "gamma": 90.0}, "bulk_modulus_at_fixed_shape_and_sites_GPa": 98, "unstrained_gap_on_its_own_denser_mesh_eV": 0.78}, "structures_r2SCAN": {"about": "The atoms are those nearest the guest, in Å from it, with z along the fault's normal.", "cell_ang": [[11.54, -6.663, 0.0], [0.0, 13.325, 0.0], [0.0, 0.0, 31.444]], "at_a_height_of_3.15_ang": ["Ar 0.000 0.000 0.000", "Si -2.044 -1.180 -1.231", "Si -2.044 -1.179 1.232", "Si 2.046 -1.179 -1.231", "Si 2.046 -1.178 1.232", "Si 0.001 2.362 -1.231", "Si 0.001 2.363 1.232", "Si 0.001 -2.249 -1.995", "Si 0.001 -2.248 1.997", "Si -1.947 1.126 -1.995", "Si -1.947 1.127 1.996", "Si 1.950 1.127 -1.995", "Si 1.950 1.127 1.996"], "at_the_reference": ["Ar 0.000 0.000 0.000", "Si -0.003 -0.003 -2.543", "Si -0.002 2.394 0.859", "Si 2.073 -1.200 0.859", "Si -2.076 -1.199 0.859", "Si -0.002 2.300 -1.624", "Si 1.992 -1.154 -1.624", "Si -1.995 -1.153 -1.623", "Si 1.987 1.147 1.643", "Si -0.001 -2.298 1.642", "Si -1.991 1.147 1.642"]}, "run_times": ["r²SCAN relaxation of the perfect crystal, in VASP (2 atoms): 40 s on 16 vCPUs (AMD EPYC).", "r²SCAN relaxation of a fault, with single points of it and of the perfect crystal, in VASP (20 atoms): 206 s on 32 vCPUs (AMD EPYC).", "a search of a guest's sites and forms on the learned potential PET-MAD (240 atoms): 270 s on 16 vCPUs (AMD EPYC).", "r²SCAN runs of the wide cell without a guest, in VASP, 2 runs (240 atoms): 660 to 2,368 s each on 32 vCPUs (AMD EPYC).", "r²SCAN relaxation and single point of a guest at one site, in VASP, 10 runs (241 atoms): 1,728 to 11,914 s each on 32 vCPUs (AMD EPYC, Intel Xeon).", "HSE06 single points on r²SCAN's structures, in VASP, 3 runs (241 atoms): 1,457 to 2,525 s each on 32 vCPUs (AMD EPYC, Intel Xeon).", "PBEsol search for the perfect crystal's volume, in VASP (2 atoms): 10 s on 16 vCPUs (Intel Xeon).", "PBEsol single points on r²SCAN's structures, in VASP, 3 runs (241 atoms): 426 to 617 s each on 32 vCPUs (AMD EPYC, Intel Xeon)."]}